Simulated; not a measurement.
{"series": "Thermal ALD from MoH2Cp2 and SiH3N(CH3)2", "what_changes": "the film or its face", "about": "These values are gathered from the members' own records, and the series may have further members that aren't given here. A pair of members is compared in the methods that have both. The methods disagree on it if two put it in opposite orders, each by more than any stated margin, and it's otherwise too close to tell if one is within that margin. Signs are counted likewise. A percentage is null where the mean size is within the margin. Agreement between methods doesn't show that they're right.", "quantities": [{"quantity": "the lowest temperature at which the precursor by itself goes on depositing its metal, or a carbide, nitride, oxide or phosphide of it, in K", "methods_and_checks": ["Our own mean-field simulations of thermal ALD on one face of the film, every 25 °C from 50 to 650 °C, with rate constants from plane-wave DFT: rev-vdW-DF2's structures and vibrations, and each functional's single points. Doses are 10 Pa of the precursor for 2 s and 100 Pa of each co-reactant for 10 s. optB88-vdW is close kin to rev-vdW-DF2, and RPBE has no dispersion, which can give a molecule a false barrier to landing. The model has only the film's own surface and buries free carbon only where a quantity says so, so it can miss the decomposition that ends a real window. It assumes that by-products never return, so that an uphill cycle can run, that a dose of Si or B limits itself, and that just one layer of a compound film can react in a cycle, and mixes freely. It also assumes that H and a co-reactant's own species don't crowd the precursor's, though in DFT's layers they do. Many windows rest on that, so a note gives rev-vdW-DF2's value with shared crowding where it differs. Each cycle has its own list of steps, whose choice can change a carbon-bearing precursor's growth hundreds of times, and decide whether there is any. A full layer can jam, since a step's products need their whole size in it, which can give a false lack of growth. Growth can be very sensitive to those sizes: making one residue 7% smaller cut one cycle's a hundredfold, and giving fragments that differ only in H their own sizes, in place of one, moved some onsets by over 200 K, in several functionals alike. Growth counts as the film's where it's near its composition, the precursor doesn't go on depositing with its residues, and no one foreign solid stays favoured, with over one atom a nm² of its foreign elements on the face, through all the doses (in unlimited growth, the precursor's) of the last cycle, or of most of the last ones where they swing. One usually is after some dose, so a real film may be impure. Growth doesn't count as self-limited where a longer dose of the precursor, or of a co-reactant with Al or Zn, was found to raise the deposit steeply, to several layers. All four functionals put every checked deposition from a halide, a carbonyl or RuO4 too far uphill, by about half of its enthalpy's mean size, so a lack of growth, or etching, may be false even where they agree. This model missed our pass mark against published processes (70% of each outcome right, and temperatures within 50 K, better than guessing their median and 75% in order). So did an earlier version, whose cases guided its changes. It ran at its own doses, on flat faces, and is fitted to no case, but wasn't built blind to any. Growth counted, self-limited or not, at any temperature that the paper tried, unless one foreign solid stayed favoured. The figures are rev-vdW-DF2's. Its new cases are too few for a pass. Of 6 processes that grew the metal, it grew it in 3, but all of those are just old cases with one more dose. In 6 that grew an oxide or a nitride, it grew no metal, but nothing else either. For 7 precursors, its temperatures of decomposition were a mean 219 K from the published ones (42% of the absolute temperature; +162 K with its sign), or 120 K (23%; +40 K) if their carbon can become graphite, against 85 K for guessing their median. Many of the published ones are only upper bounds, and one is disputed. On the old cases, which are no test of the changes, it grew the metal in 19 of the 24 that did (RPBE in 4, and rev-vdW-DF2 in 2 if every adsorbate crowds every other), and wrongly in 3 of the 11 that didn't. It was off by 78 K (16%; +58 K) in 18 lowest reported temperatures of growth, against 47 K for guessing, and by 267 K (50%; +255 K) in 8 of decomposition, or 126 K (24%; +37 K) with graphite, against 86 K. Temperatures outside 50 to 650 °C count as those ends, and without graphite 9 of the 15 precursors didn't decompose below 650 °C. Most of the processes that grew the metal burn the ligands of Ru, Rh or Ir, and none confirms the model's growth from a chloride, or of a silicide or an aluminide. The model also missed our pass mark on published processes for Co, Cu, Ni, Pt, W and four nitrides, with no silicide or aluminide among them. They were listed beforehand, but the model was then changed after runs on closely related cycles, and a few weren't calculated. In rev-vdW-DF2 it grew the metal in 13 of 15 that did (7 if every adsorbate crowds every other, and 4 in RPBE), though two of those were only a Cu precursor's own decomposition. The count stayed at 13 until more of nitrogen's steps were added, which made it 14, but that came after these results had been seen, so the gain is no test. It grew the metal in just 2 of 12 more that had been set aside as poorer tests. It grew a conducting nitride in 2 of 10 that did, and only from 450 °C. Of 28 that gave an oxide, another nitride or nothing, it wrongly grew the conductor in 11 (4 with that crowding), and nothing in 14. With O₂ or O₃ as the only co-reactant, all 12 processes of Co, Cu, Ni and W really gave oxides, but it gave the metal in 7. It was off by a mean 122 K (23% of the absolute temperature; +89 K with its sign) in 11 lowest reported temperatures of growth, most of all on the nitrides, against 79 K for guessing their median. In 11 temperatures of decomposition, many only bounds and none on Cu or Ni, it was off by 264 K (51%; +264 K), or 135 K (26%; +84 K) with graphite, against 66 K. Those figures count as 650 °C the 2 that didn't grow below that, and the 7 that didn't decompose (1 with graphite)."], "members": [{"member": "Mo₃Si(110)", "note": "No temperature can be given in rev-vdW-DF2, r²SCAN+rVV10 and RPBE. With shared crowding, 773 K. Any metal from the precursor by itself grows at this compound face's rates, though it would soon cover the face, so such growth may be false. The precursor's carbon has no sink in the model's main runs, so any that stays shuts the face, and limits the growth by assumption. A lack of deposition by the precursor alone, or a window's upper end, is therefore no sign that it's stable. In the other limit, if its carbon can also become graphite with no barrier, which may be too easy, the precursor alone first goes on depositing at 500 °C in rev-vdW-DF2. Only bare C atoms and chains become graphite, so any other fragments can jam the face, and delay that by over 100 K.", "optB88-vdW": 873.0}, {"member": "Mo₅Si₃(110)", "note": "No temperature can be given in rev-vdW-DF2, r²SCAN+rVV10, optB88-vdW and RPBE. The precursor's carbon has no sink in the model's main runs, so any that stays shuts the face, and limits the growth by assumption. A lack of deposition by the precursor alone, or a window's upper end, is therefore no sign that it's stable. In the other limit, if its carbon can also become graphite with no barrier, which may be too easy, the precursor alone first goes on depositing at 625 °C in rev-vdW-DF2. Only bare C atoms and chains become graphite, so any other fragments can jam the face, and delay that by over 100 K."}, {"member": "hexagonal MoSi₂(10-11)", "note": "No temperature can be given in r²SCAN+rVV10 and RPBE. With shared crowding, 748 K. Any metal from the precursor by itself grows at this compound face's rates, though it would soon cover the face, so such growth may be false. The precursor's carbon has no sink in the model's main runs, so any that stays shuts the face, and limits the growth by assumption. A lack of deposition by the precursor alone, or a window's upper end, is therefore no sign that it's stable. In the other limit, if its carbon can also become graphite with no barrier, which may be too easy, the precursor alone first goes on depositing at 450 °C in rev-vdW-DF2. Only bare C atoms and chains become graphite, so any other fragments can jam the face, and delay that by over 100 K. Near or below the simulated amounts of Mo(Cp)*, DFT's layers rebuild the face or react, so their saturation is unsure, and a real face may go on reacting."}, {"member": "tetragonal MoSi₂(110)", "note": "No temperature can be given in rev-vdW-DF2, r²SCAN+rVV10, optB88-vdW and RPBE. As the precursor lands, a ligand already lets go of much of its hold on the metal, so its binding includes that, and its first barriers aren't those of the whole molecule. Whether a search finds such a form is partly chance, and can make similar precursors' binding differ by over 2 eV. The precursor's carbon has no sink in the model's main runs, so any that stays shuts the face, and limits the growth by assumption. A lack of deposition by the precursor alone, or a window's upper end, is therefore no sign that it's stable. In the other limit, if its carbon can also become graphite with no barrier, which may be too easy, the precursor alone first goes on depositing at 575 °C in rev-vdW-DF2. Only bare C atoms and chains become graphite, so any other fragments can jam the face, and delay that by over 100 K."}, {"member": "tetragonal MoSi₂(112)", "note": "No temperature can be given in rev-vdW-DF2, r²SCAN+rVV10 and RPBE. Any metal from the precursor by itself grows at this compound face's rates, though it would soon cover the face, so such growth may be false. The precursor's carbon has no sink in the model's main runs, so any that stays shuts the face, and limits the growth by assumption. A lack of deposition by the precursor alone, or a window's upper end, is therefore no sign that it's stable. In the other limit, if its carbon can also become graphite with no barrier, which may be too easy, the precursor alone still stops up to 650 °C in rev-vdW-DF2. Other residues, or fragments that don't reach bare C, can still shut the face, so that is no sign of stability either.", "optB88-vdW": 898.0}]}, {"quantity": "the lowest temperature at which one dose of the precursor by itself leaves a C atom a nm² in broken ligands, in K", "methods_and_checks": ["Our own mean-field simulations of thermal ALD on one face of the film, every 25 °C from 50 to 650 °C, with rate constants from plane-wave DFT: rev-vdW-DF2's structures and vibrations, and each functional's single points. Doses are 10 Pa of the precursor for 2 s and 100 Pa of each co-reactant for 10 s. optB88-vdW is close kin to rev-vdW-DF2, and RPBE has no dispersion, which can give a molecule a false barrier to landing. The model has only the film's own surface and buries free carbon only where a quantity says so, so it can miss the decomposition that ends a real window. It assumes that by-products never return, so that an uphill cycle can run, that a dose of Si or B limits itself, and that just one layer of a compound film can react in a cycle, and mixes freely. It also assumes that H and a co-reactant's own species don't crowd the precursor's, though in DFT's layers they do. Many windows rest on that, so a note gives rev-vdW-DF2's value with shared crowding where it differs. Each cycle has its own list of steps, whose choice can change a carbon-bearing precursor's growth hundreds of times, and decide whether there is any. A full layer can jam, since a step's products need their whole size in it, which can give a false lack of growth. Growth can be very sensitive to those sizes: making one residue 7% smaller cut one cycle's a hundredfold, and giving fragments that differ only in H their own sizes, in place of one, moved some onsets by over 200 K, in several functionals alike. Growth counts as the film's where it's near its composition, the precursor doesn't go on depositing with its residues, and no one foreign solid stays favoured, with over one atom a nm² of its foreign elements on the face, through all the doses (in unlimited growth, the precursor's) of the last cycle, or of most of the last ones where they swing. One usually is after some dose, so a real film may be impure. Growth doesn't count as self-limited where a longer dose of the precursor, or of a co-reactant with Al or Zn, was found to raise the deposit steeply, to several layers. All four functionals put every checked deposition from a halide, a carbonyl or RuO4 too far uphill, by about half of its enthalpy's mean size, so a lack of growth, or etching, may be false even where they agree. This model missed our pass mark against published processes (70% of each outcome right, and temperatures within 50 K, better than guessing their median and 75% in order). So did an earlier version, whose cases guided its changes. It ran at its own doses, on flat faces, and is fitted to no case, but wasn't built blind to any. Growth counted, self-limited or not, at any temperature that the paper tried, unless one foreign solid stayed favoured. The figures are rev-vdW-DF2's. Its new cases are too few for a pass. Of 6 processes that grew the metal, it grew it in 3, but all of those are just old cases with one more dose. In 6 that grew an oxide or a nitride, it grew no metal, but nothing else either. For 7 precursors, its temperatures of decomposition were a mean 219 K from the published ones (42% of the absolute temperature; +162 K with its sign), or 120 K (23%; +40 K) if their carbon can become graphite, against 85 K for guessing their median. Many of the published ones are only upper bounds, and one is disputed. On the old cases, which are no test of the changes, it grew the metal in 19 of the 24 that did (RPBE in 4, and rev-vdW-DF2 in 2 if every adsorbate crowds every other), and wrongly in 3 of the 11 that didn't. It was off by 78 K (16%; +58 K) in 18 lowest reported temperatures of growth, against 47 K for guessing, and by 267 K (50%; +255 K) in 8 of decomposition, or 126 K (24%; +37 K) with graphite, against 86 K. Temperatures outside 50 to 650 °C count as those ends, and without graphite 9 of the 15 precursors didn't decompose below 650 °C. Most of the processes that grew the metal burn the ligands of Ru, Rh or Ir, and none confirms the model's growth from a chloride, or of a silicide or an aluminide. The model also missed our pass mark on published processes for Co, Cu, Ni, Pt, W and four nitrides, with no silicide or aluminide among them. They were listed beforehand, but the model was then changed after runs on closely related cycles, and a few weren't calculated. In rev-vdW-DF2 it grew the metal in 13 of 15 that did (7 if every adsorbate crowds every other, and 4 in RPBE), though two of those were only a Cu precursor's own decomposition. The count stayed at 13 until more of nitrogen's steps were added, which made it 14, but that came after these results had been seen, so the gain is no test. It grew the metal in just 2 of 12 more that had been set aside as poorer tests. It grew a conducting nitride in 2 of 10 that did, and only from 450 °C. Of 28 that gave an oxide, another nitride or nothing, it wrongly grew the conductor in 11 (4 with that crowding), and nothing in 14. With O₂ or O₃ as the only co-reactant, all 12 processes of Co, Cu, Ni and W really gave oxides, but it gave the metal in 7. It was off by a mean 122 K (23% of the absolute temperature; +89 K with its sign) in 11 lowest reported temperatures of growth, most of all on the nitrides, against 79 K for guessing their median. In 11 temperatures of decomposition, many only bounds and none on Cu or Ni, it was off by 264 K (51%; +264 K), or 135 K (26%; +84 K) with graphite, against 66 K. Those figures count as 650 °C the 2 that didn't grow below that, and the 7 that didn't decompose (1 with graphite)."], "members": [{"member": "Mo₃Si(110)", "note": "Perhaps lower in rev-vdW-DF2, r²SCAN+rVV10 and optB88-vdW. Any metal from the precursor by itself grows at this compound face's rates, though it would soon cover the face, so such growth may be false. The precursor's carbon has no sink in the model's main runs, so any that stays shuts the face, and limits the growth by assumption. A lack of deposition by the precursor alone, or a window's upper end, is therefore no sign that it's stable. In the other limit, if its carbon can also become graphite with no barrier, which may be too easy, the precursor alone first goes on depositing at 500 °C in rev-vdW-DF2. Only bare C atoms and chains become graphite, so any other fragments can jam the face, and delay that by over 100 K.", "rev-vdW-DF2": 323.0, "r²SCAN+rVV10": 323.0, "optB88-vdW": 323.0, "RPBE": 923.0}, {"member": "Mo₅Si₃(110)", "note": "Perhaps lower in rev-vdW-DF2, r²SCAN+rVV10 and optB88-vdW. The precursor's carbon has no sink in the model's main runs, so any that stays shuts the face, and limits the growth by assumption. A lack of deposition by the precursor alone, or a window's upper end, is therefore no sign that it's stable. In the other limit, if its carbon can also become graphite with no barrier, which may be too easy, the precursor alone first goes on depositing at 625 °C in rev-vdW-DF2. Only bare C atoms and chains become graphite, so any other fragments can jam the face, and delay that by over 100 K.", "rev-vdW-DF2": 323.0, "r²SCAN+rVV10": 323.0, "optB88-vdW": 323.0, "RPBE": 773.0}, {"member": "hexagonal MoSi₂(10-11)", "note": "None up to 923 K in RPBE. Perhaps lower in rev-vdW-DF2, r²SCAN+rVV10 and optB88-vdW. With shared crowding, 448 K. Any metal from the precursor by itself grows at this compound face's rates, though it would soon cover the face, so such growth may be false. The precursor's carbon has no sink in the model's main runs, so any that stays shuts the face, and limits the growth by assumption. A lack of deposition by the precursor alone, or a window's upper end, is therefore no sign that it's stable. In the other limit, if its carbon can also become graphite with no barrier, which may be too easy, the precursor alone first goes on depositing at 450 °C in rev-vdW-DF2. Only bare C atoms and chains become graphite, so any other fragments can jam the face, and delay that by over 100 K. Near or below the simulated amounts of Mo(Cp)*, DFT's layers rebuild the face or react, so their saturation is unsure, and a real face may go on reacting.", "rev-vdW-DF2": 323.0, "r²SCAN+rVV10": 323.0, "optB88-vdW": 323.0}, {"member": "tetragonal MoSi₂(110)", "note": "Perhaps lower in rev-vdW-DF2, r²SCAN+rVV10, optB88-vdW and RPBE. As the precursor lands, a ligand already lets go of much of its hold on the metal, so its binding includes that, and its first barriers aren't those of the whole molecule. Whether a search finds such a form is partly chance, and can make similar precursors' binding differ by over 2 eV. The precursor's carbon has no sink in the model's main runs, so any that stays shuts the face, and limits the growth by assumption. A lack of deposition by the precursor alone, or a window's upper end, is therefore no sign that it's stable. In the other limit, if its carbon can also become graphite with no barrier, which may be too easy, the precursor alone first goes on depositing at 575 °C in rev-vdW-DF2. Only bare C atoms and chains become graphite, so any other fragments can jam the face, and delay that by over 100 K.", "rev-vdW-DF2": 323.0, "r²SCAN+rVV10": 323.0, "optB88-vdW": 323.0, "RPBE": 323.0}, {"member": "tetragonal MoSi₂(112)", "note": "None up to 923 K in RPBE. Perhaps lower in rev-vdW-DF2, r²SCAN+rVV10 and optB88-vdW. With shared crowding, 673 K. Any metal from the precursor by itself grows at this compound face's rates, though it would soon cover the face, so such growth may be false. The precursor's carbon has no sink in the model's main runs, so any that stays shuts the face, and limits the growth by assumption. A lack of deposition by the precursor alone, or a window's upper end, is therefore no sign that it's stable. In the other limit, if its carbon can also become graphite with no barrier, which may be too easy, the precursor alone still stops up to 650 °C in rev-vdW-DF2. Other residues, or fragments that don't reach bare C, can still shut the face, so that is no sign of stability either.", "rev-vdW-DF2": 323.0, "r²SCAN+rVV10": 323.0, "optB88-vdW": 323.0}], "agreement": {"margin": 25.0, "all methods but RPBE": {"on_each_member's_sign": {"agree": 5, "disagree": 0}, "on_each_pair's_order": {"agree": 0, "disagree": 0, "too_close_to_tell": 10}}, "all methods": {"on_each_member's_sign": {"agree": 5, "disagree": 0}, "on_each_pair's_order": {"agree": 0, "disagree": 0, "too_close_to_tell": 10}}, "r²SCAN+rVV10 against rev-vdW-DF2": {"on_each_member's_sign": {"agree": 5, "disagree": 0}, "on_each_pair's_order": {"agree": 0, "disagree": 0, "too_close_to_tell": 10}, "mean_difference": 0.0, "mean_absolute_difference_as_percent_of_the_mean_size": 0.0, "mean_absolute_difference_in_changes_between_members_as_percent_of_their_mean_size": null}, "optB88-vdW against rev-vdW-DF2": {"on_each_member's_sign": {"agree": 5, "disagree": 0}, "on_each_pair's_order": {"agree": 0, "disagree": 0, "too_close_to_tell": 10}, "mean_difference": 0.0, "mean_absolute_difference_as_percent_of_the_mean_size": 0.0, "mean_absolute_difference_in_changes_between_members_as_percent_of_their_mean_size": null}, "RPBE against rev-vdW-DF2": {"on_each_member's_sign": {"agree": 3, "disagree": 0}, "on_each_pair's_order": {"agree": 0, "disagree": 0, "too_close_to_tell": 3}, "mean_difference": 350.0, "mean_absolute_difference_as_percent_of_the_mean_size": 108.4, "mean_absolute_difference_in_changes_between_members_as_percent_of_their_mean_size": null}}}, {"quantity": "the lowest temperature at which the precursor by itself goes on depositing if its carbon can also become graphite with no barrier, in K", "methods_and_checks": ["Our own mean-field simulations of thermal ALD on one face of the film, every 25 °C from 50 to 650 °C, with rate constants from plane-wave DFT: rev-vdW-DF2's structures and vibrations, and each functional's single points. Doses are 10 Pa of the precursor for 2 s and 100 Pa of each co-reactant for 10 s. optB88-vdW is close kin to rev-vdW-DF2, and RPBE has no dispersion, which can give a molecule a false barrier to landing. The model has only the film's own surface and buries free carbon only where a quantity says so, so it can miss the decomposition that ends a real window. It assumes that by-products never return, so that an uphill cycle can run, that a dose of Si or B limits itself, and that just one layer of a compound film can react in a cycle, and mixes freely. It also assumes that H and a co-reactant's own species don't crowd the precursor's, though in DFT's layers they do. Many windows rest on that, so a note gives rev-vdW-DF2's value with shared crowding where it differs. Each cycle has its own list of steps, whose choice can change a carbon-bearing precursor's growth hundreds of times, and decide whether there is any. A full layer can jam, since a step's products need their whole size in it, which can give a false lack of growth. Growth can be very sensitive to those sizes: making one residue 7% smaller cut one cycle's a hundredfold, and giving fragments that differ only in H their own sizes, in place of one, moved some onsets by over 200 K, in several functionals alike. Growth counts as the film's where it's near its composition, the precursor doesn't go on depositing with its residues, and no one foreign solid stays favoured, with over one atom a nm² of its foreign elements on the face, through all the doses (in unlimited growth, the precursor's) of the last cycle, or of most of the last ones where they swing. One usually is after some dose, so a real film may be impure. Growth doesn't count as self-limited where a longer dose of the precursor, or of a co-reactant with Al or Zn, was found to raise the deposit steeply, to several layers. All four functionals put every checked deposition from a halide, a carbonyl or RuO4 too far uphill, by about half of its enthalpy's mean size, so a lack of growth, or etching, may be false even where they agree. This model missed our pass mark against published processes (70% of each outcome right, and temperatures within 50 K, better than guessing their median and 75% in order). So did an earlier version, whose cases guided its changes. It ran at its own doses, on flat faces, and is fitted to no case, but wasn't built blind to any. Growth counted, self-limited or not, at any temperature that the paper tried, unless one foreign solid stayed favoured. The figures are rev-vdW-DF2's. Its new cases are too few for a pass. Of 6 processes that grew the metal, it grew it in 3, but all of those are just old cases with one more dose. In 6 that grew an oxide or a nitride, it grew no metal, but nothing else either. For 7 precursors, its temperatures of decomposition were a mean 219 K from the published ones (42% of the absolute temperature; +162 K with its sign), or 120 K (23%; +40 K) if their carbon can become graphite, against 85 K for guessing their median. Many of the published ones are only upper bounds, and one is disputed. On the old cases, which are no test of the changes, it grew the metal in 19 of the 24 that did (RPBE in 4, and rev-vdW-DF2 in 2 if every adsorbate crowds every other), and wrongly in 3 of the 11 that didn't. It was off by 78 K (16%; +58 K) in 18 lowest reported temperatures of growth, against 47 K for guessing, and by 267 K (50%; +255 K) in 8 of decomposition, or 126 K (24%; +37 K) with graphite, against 86 K. Temperatures outside 50 to 650 °C count as those ends, and without graphite 9 of the 15 precursors didn't decompose below 650 °C. Most of the processes that grew the metal burn the ligands of Ru, Rh or Ir, and none confirms the model's growth from a chloride, or of a silicide or an aluminide. The model also missed our pass mark on published processes for Co, Cu, Ni, Pt, W and four nitrides, with no silicide or aluminide among them. They were listed beforehand, but the model was then changed after runs on closely related cycles, and a few weren't calculated. In rev-vdW-DF2 it grew the metal in 13 of 15 that did (7 if every adsorbate crowds every other, and 4 in RPBE), though two of those were only a Cu precursor's own decomposition. The count stayed at 13 until more of nitrogen's steps were added, which made it 14, but that came after these results had been seen, so the gain is no test. It grew the metal in just 2 of 12 more that had been set aside as poorer tests. It grew a conducting nitride in 2 of 10 that did, and only from 450 °C. Of 28 that gave an oxide, another nitride or nothing, it wrongly grew the conductor in 11 (4 with that crowding), and nothing in 14. With O₂ or O₃ as the only co-reactant, all 12 processes of Co, Cu, Ni and W really gave oxides, but it gave the metal in 7. It was off by a mean 122 K (23% of the absolute temperature; +89 K with its sign) in 11 lowest reported temperatures of growth, most of all on the nitrides, against 79 K for guessing their median. In 11 temperatures of decomposition, many only bounds and none on Cu or Ni, it was off by 264 K (51%; +264 K), or 135 K (26%; +84 K) with graphite, against 66 K. Those figures count as 650 °C the 2 that didn't grow below that, and the 7 that didn't decompose (1 with graphite)."], "members": [{"member": "Mo₃Si(110)", "note": "Any metal from the precursor by itself grows at this compound face's rates, though it would soon cover the face, so such growth may be false. The precursor's carbon has no sink in the model's main runs, so any that stays shuts the face, and limits the growth by assumption. A lack of deposition by the precursor alone, or a window's upper end, is therefore no sign that it's stable. In the other limit, if its carbon can also become graphite with no barrier, which may be too easy, the precursor alone first goes on depositing at 500 °C in rev-vdW-DF2. Only bare C atoms and chains become graphite, so any other fragments can jam the face, and delay that by over 100 K.", "rev-vdW-DF2": 773.0, "r²SCAN+rVV10": 848.0, "optB88-vdW": 748.0, "RPBE": 923.0}, {"member": "Mo₅Si₃(110)", "note": "No temperature can be given in r²SCAN+rVV10 and RPBE. The precursor's carbon has no sink in the model's main runs, so any that stays shuts the face, and limits the growth by assumption. A lack of deposition by the precursor alone, or a window's upper end, is therefore no sign that it's stable. In the other limit, if its carbon can also become graphite with no barrier, which may be too easy, the precursor alone first goes on depositing at 625 °C in rev-vdW-DF2. Only bare C atoms and chains become graphite, so any other fragments can jam the face, and delay that by over 100 K.", "rev-vdW-DF2": 898.0, "optB88-vdW": 848.0}, {"member": "hexagonal MoSi₂(10-11)", "note": "No temperature can be given in RPBE. Any metal from the precursor by itself grows at this compound face's rates, though it would soon cover the face, so such growth may be false. The precursor's carbon has no sink in the model's main runs, so any that stays shuts the face, and limits the growth by assumption. A lack of deposition by the precursor alone, or a window's upper end, is therefore no sign that it's stable. In the other limit, if its carbon can also become graphite with no barrier, which may be too easy, the precursor alone first goes on depositing at 450 °C in rev-vdW-DF2. Only bare C atoms and chains become graphite, so any other fragments can jam the face, and delay that by over 100 K. Near or below the simulated amounts of Mo(Cp)*, DFT's layers rebuild the face or react, so their saturation is unsure, and a real face may go on reacting.", "rev-vdW-DF2": 723.0, "optB88-vdW": 698.0}, {"member": "tetragonal MoSi₂(110)", "note": "No temperature can be given in r²SCAN+rVV10. As the precursor lands, a ligand already lets go of much of its hold on the metal, so its binding includes that, and its first barriers aren't those of the whole molecule. Whether a search finds such a form is partly chance, and can make similar precursors' binding differ by over 2 eV. The precursor's carbon has no sink in the model's main runs, so any that stays shuts the face, and limits the growth by assumption. A lack of deposition by the precursor alone, or a window's upper end, is therefore no sign that it's stable. In the other limit, if its carbon can also become graphite with no barrier, which may be too easy, the precursor alone first goes on depositing at 575 °C in rev-vdW-DF2. Only bare C atoms and chains become graphite, so any other fragments can jam the face, and delay that by over 100 K.", "rev-vdW-DF2": 848.0, "optB88-vdW": 873.0}, {"member": "tetragonal MoSi₂(112)", "note": "No temperature can be given in rev-vdW-DF2, r²SCAN+rVV10, optB88-vdW and RPBE. Any metal from the precursor by itself grows at this compound face's rates, though it would soon cover the face, so such growth may be false. The precursor's carbon has no sink in the model's main runs, so any that stays shuts the face, and limits the growth by assumption. A lack of deposition by the precursor alone, or a window's upper end, is therefore no sign that it's stable. In the other limit, if its carbon can also become graphite with no barrier, which may be too easy, the precursor alone still stops up to 650 °C in rev-vdW-DF2. Other residues, or fragments that don't reach bare C, can still shut the face, so that is no sign of stability either."}]}, {"quantity": "the width of the film's window of self-limited growth up to 400 °C, in K (25 for each temperature in it)", "methods_and_checks": ["Our own mean-field simulations of thermal ALD on one face of the film, every 25 °C from 50 to 650 °C, with rate constants from plane-wave DFT: rev-vdW-DF2's structures and vibrations, and each functional's single points. Doses are 10 Pa of the precursor for 2 s and 100 Pa of each co-reactant for 10 s. optB88-vdW is close kin to rev-vdW-DF2, and RPBE has no dispersion, which can give a molecule a false barrier to landing. The model has only the film's own surface and buries free carbon only where a quantity says so, so it can miss the decomposition that ends a real window. It assumes that by-products never return, so that an uphill cycle can run, that a dose of Si or B limits itself, and that just one layer of a compound film can react in a cycle, and mixes freely. It also assumes that H and a co-reactant's own species don't crowd the precursor's, though in DFT's layers they do. Many windows rest on that, so a note gives rev-vdW-DF2's value with shared crowding where it differs. Each cycle has its own list of steps, whose choice can change a carbon-bearing precursor's growth hundreds of times, and decide whether there is any. A full layer can jam, since a step's products need their whole size in it, which can give a false lack of growth. Growth can be very sensitive to those sizes: making one residue 7% smaller cut one cycle's a hundredfold, and giving fragments that differ only in H their own sizes, in place of one, moved some onsets by over 200 K, in several functionals alike. Growth counts as the film's where it's near its composition, the precursor doesn't go on depositing with its residues, and no one foreign solid stays favoured, with over one atom a nm² of its foreign elements on the face, through all the doses (in unlimited growth, the precursor's) of the last cycle, or of most of the last ones where they swing. One usually is after some dose, so a real film may be impure. Growth doesn't count as self-limited where a longer dose of the precursor, or of a co-reactant with Al or Zn, was found to raise the deposit steeply, to several layers. All four functionals put every checked deposition from a halide, a carbonyl or RuO4 too far uphill, by about half of its enthalpy's mean size, so a lack of growth, or etching, may be false even where they agree. This model missed our pass mark against published processes (70% of each outcome right, and temperatures within 50 K, better than guessing their median and 75% in order). So did an earlier version, whose cases guided its changes. It ran at its own doses, on flat faces, and is fitted to no case, but wasn't built blind to any. Growth counted, self-limited or not, at any temperature that the paper tried, unless one foreign solid stayed favoured. The figures are rev-vdW-DF2's. Its new cases are too few for a pass. Of 6 processes that grew the metal, it grew it in 3, but all of those are just old cases with one more dose. In 6 that grew an oxide or a nitride, it grew no metal, but nothing else either. For 7 precursors, its temperatures of decomposition were a mean 219 K from the published ones (42% of the absolute temperature; +162 K with its sign), or 120 K (23%; +40 K) if their carbon can become graphite, against 85 K for guessing their median. Many of the published ones are only upper bounds, and one is disputed. On the old cases, which are no test of the changes, it grew the metal in 19 of the 24 that did (RPBE in 4, and rev-vdW-DF2 in 2 if every adsorbate crowds every other), and wrongly in 3 of the 11 that didn't. It was off by 78 K (16%; +58 K) in 18 lowest reported temperatures of growth, against 47 K for guessing, and by 267 K (50%; +255 K) in 8 of decomposition, or 126 K (24%; +37 K) with graphite, against 86 K. Temperatures outside 50 to 650 °C count as those ends, and without graphite 9 of the 15 precursors didn't decompose below 650 °C. Most of the processes that grew the metal burn the ligands of Ru, Rh or Ir, and none confirms the model's growth from a chloride, or of a silicide or an aluminide. The model also missed our pass mark on published processes for Co, Cu, Ni, Pt, W and four nitrides, with no silicide or aluminide among them. They were listed beforehand, but the model was then changed after runs on closely related cycles, and a few weren't calculated. In rev-vdW-DF2 it grew the metal in 13 of 15 that did (7 if every adsorbate crowds every other, and 4 in RPBE), though two of those were only a Cu precursor's own decomposition. The count stayed at 13 until more of nitrogen's steps were added, which made it 14, but that came after these results had been seen, so the gain is no test. It grew the metal in just 2 of 12 more that had been set aside as poorer tests. It grew a conducting nitride in 2 of 10 that did, and only from 450 °C. Of 28 that gave an oxide, another nitride or nothing, it wrongly grew the conductor in 11 (4 with that crowding), and nothing in 14. With O₂ or O₃ as the only co-reactant, all 12 processes of Co, Cu, Ni and W really gave oxides, but it gave the metal in 7. It was off by a mean 122 K (23% of the absolute temperature; +89 K with its sign) in 11 lowest reported temperatures of growth, most of all on the nitrides, against 79 K for guessing their median. In 11 temperatures of decomposition, many only bounds and none on Cu or Ni, it was off by 264 K (51%; +264 K), or 135 K (26%; +84 K) with graphite, against 66 K. Those figures count as 650 °C the 2 that didn't grow below that, and the 7 that didn't decompose (1 with graphite)."], "members": [{"member": "Mo₃Si(110)", "note": "Any metal from the precursor by itself grows at this compound face's rates, though it would soon cover the face, so such growth may be false. The precursor's carbon has no sink in the model's main runs, so any that stays shuts the face, and limits the growth by assumption. A lack of deposition by the precursor alone, or a window's upper end, is therefore no sign that it's stable. In the other limit, if its carbon can also become graphite with no barrier, which may be too easy, the precursor alone first goes on depositing at 500 °C in rev-vdW-DF2. Only bare C atoms and chains become graphite, so any other fragments can jam the face, and delay that by over 100 K.", "rev-vdW-DF2": 0.0, "r²SCAN+rVV10": 0.0, "optB88-vdW": 0.0, "RPBE": 0.0}, {"member": "Mo₅Si₃(110)", "note": "The precursor's carbon has no sink in the model's main runs, so any that stays shuts the face, and limits the growth by assumption. A lack of deposition by the precursor alone, or a window's upper end, is therefore no sign that it's stable. In the other limit, if its carbon can also become graphite with no barrier, which may be too easy, the precursor alone first goes on depositing at 625 °C in rev-vdW-DF2. Only bare C atoms and chains become graphite, so any other fragments can jam the face, and delay that by over 100 K.", "rev-vdW-DF2": 0.0, "r²SCAN+rVV10": 0.0, "optB88-vdW": 0.0, "RPBE": 0.0}, {"member": "hexagonal MoSi₂(10-11)", "note": "Any metal from the precursor by itself grows at this compound face's rates, though it would soon cover the face, so such growth may be false. The precursor's carbon has no sink in the model's main runs, so any that stays shuts the face, and limits the growth by assumption. A lack of deposition by the precursor alone, or a window's upper end, is therefore no sign that it's stable. In the other limit, if its carbon can also become graphite with no barrier, which may be too easy, the precursor alone first goes on depositing at 450 °C in rev-vdW-DF2. Only bare C atoms and chains become graphite, so any other fragments can jam the face, and delay that by over 100 K. Near or below the simulated amounts of Mo(Cp)*, DFT's layers rebuild the face or react, so their saturation is unsure, and a real face may go on reacting.", "rev-vdW-DF2": 0.0, "r²SCAN+rVV10": 0.0, "optB88-vdW": 0.0, "RPBE": 0.0}, {"member": "tetragonal MoSi₂(110)", "note": "As the precursor lands, a ligand already lets go of much of its hold on the metal, so its binding includes that, and its first barriers aren't those of the whole molecule. Whether a search finds such a form is partly chance, and can make similar precursors' binding differ by over 2 eV. The precursor's carbon has no sink in the model's main runs, so any that stays shuts the face, and limits the growth by assumption. A lack of deposition by the precursor alone, or a window's upper end, is therefore no sign that it's stable. In the other limit, if its carbon can also become graphite with no barrier, which may be too easy, the precursor alone first goes on depositing at 575 °C in rev-vdW-DF2. Only bare C atoms and chains become graphite, so any other fragments can jam the face, and delay that by over 100 K.", "rev-vdW-DF2": 0.0, "r²SCAN+rVV10": 0.0, "optB88-vdW": 0.0, "RPBE": 0.0}, {"member": "tetragonal MoSi₂(112)", "note": "Any metal from the precursor by itself grows at this compound face's rates, though it would soon cover the face, so such growth may be false. The precursor's carbon has no sink in the model's main runs, so any that stays shuts the face, and limits the growth by assumption. A lack of deposition by the precursor alone, or a window's upper end, is therefore no sign that it's stable. In the other limit, if its carbon can also become graphite with no barrier, which may be too easy, the precursor alone still stops up to 650 °C in rev-vdW-DF2. Other residues, or fragments that don't reach bare C, can still shut the face, so that is no sign of stability either. Near or below the simulated amounts of Si*, DFT's layers rebuild the face or react, so their saturation is unsure, and a real face may go on reacting.", "rev-vdW-DF2": 0.0, "r²SCAN+rVV10": 0.0, "optB88-vdW": 0.0, "RPBE": 0.0}], "agreement": {"margin": 25.0, "all methods but RPBE": {"on_each_member's_sign": {"agree": 0, "disagree": 0, "too_close_to_tell": 5}, "on_each_pair's_order": {"agree": 0, "disagree": 0, "too_close_to_tell": 10}}, "all methods": {"on_each_member's_sign": {"agree": 0, "disagree": 0, "too_close_to_tell": 5}, "on_each_pair's_order": {"agree": 0, "disagree": 0, "too_close_to_tell": 10}}, "r²SCAN+rVV10 against rev-vdW-DF2": {"on_each_member's_sign": {"agree": 0, "disagree": 0, "too_close_to_tell": 5}, "on_each_pair's_order": {"agree": 0, "disagree": 0, "too_close_to_tell": 10}, "mean_difference": 0.0, "mean_absolute_difference_as_percent_of_the_mean_size": null, "mean_absolute_difference_in_changes_between_members_as_percent_of_their_mean_size": null}, "optB88-vdW against rev-vdW-DF2": {"on_each_member's_sign": {"agree": 0, "disagree": 0, "too_close_to_tell": 5}, "on_each_pair's_order": {"agree": 0, "disagree": 0, "too_close_to_tell": 10}, "mean_difference": 0.0, "mean_absolute_difference_as_percent_of_the_mean_size": null, "mean_absolute_difference_in_changes_between_members_as_percent_of_their_mean_size": null}, "RPBE against rev-vdW-DF2": {"on_each_member's_sign": {"agree": 0, "disagree": 0, "too_close_to_tell": 5}, "on_each_pair's_order": {"agree": 0, "disagree": 0, "too_close_to_tell": 10}, "mean_difference": 0.0, "mean_absolute_difference_as_percent_of_the_mean_size": null, "mean_absolute_difference_in_changes_between_members_as_percent_of_their_mean_size": null}}}]}